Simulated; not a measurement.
{"series": "Adsorption of compounds of Mo on Si₀.₅Ge₀.₅(100)-(2×1), with one Cl on each dimer atom", "what_changes": "the ligands", "about": "These values are gathered from the members' own records, and the series may have further members that aren't given here. A pair of members is compared in the methods that have both. The methods disagree on it if two put it in opposite orders, each by more than any stated margin, and it's otherwise too close to tell if one is within that margin. Signs are counted likewise. A percentage is null where the mean size is within the margin. Agreement between methods doesn't show that they're right.", "quantities": [{"quantity": "adsorption energy, in eV", "methods_and_checks": ["Plane-wave PAW DFT, with one adsorbate in a periodic slab's cell. A learned potential proposed the poses, r²SCAN+rVV10 relaxed the best, and the other functionals took its lowest structure, which they relaxed again on metals and left as it was elsewhere, so another form may be lower in them. Each value is for the lowest structure found in which the adsorbate stays whole, counted from the clean slab and the free adsorbate, and is negative for binding. A member that reacted in every start, or in effect in its lowest structure, is missing. Reactions weren't searched for and no barrier was calculated, so a member with no remark on a lower product may be only metastable too. Members can also differ in their cell, as each one's coverage shows, and unlike surfaces in their slab's thickness and in how fully they're ended."], "members": [{"member": "MoO2Cl2", "note": "0.8 per nm²; no bond to the surface; the search also met a lower product of a reaction, at -0.65 eV in r²SCAN+rVV10; its class is unchecked against measurements", "r²SCAN+rVV10": -0.39, "rev-vdW-DF2": -0.29, "RPBE-D3": -0.31, "HSE06-D3": -0.48, "ωB97M-V": -0.45}, {"member": "MoCl5", "note": "0.8 per nm²; no bond to the surface; its class is unchecked against measurements", "r²SCAN+rVV10": -0.41, "rev-vdW-DF2": -0.35, "RPBE-D3": -0.32, "HSE06-D3": -0.53, "ωB97M-V": -0.49}, {"member": "MoF6", "note": "0.8 per nm²; no bond to the surface; its class is unchecked against measurements; its own record has a doubt", "r²SCAN+rVV10": -0.29, "rev-vdW-DF2": -0.19, "RPBE-D3": -0.2, "HSE06-D3": -0.28}, {"member": "Mo(CO)6", "note": "0.8 per nm²; no bond to the surface, reaching below the outermost atoms; its class is unchecked against measurements", "r²SCAN+rVV10": -0.46, "rev-vdW-DF2": -0.31, "RPBE-D3": -0.29, "HSE06-D3": -0.48, "ωB97M-V": -0.57}], "agreement": {"margin": 0.05, "all methods": {"on_each_member's_sign": {"agree": 4, "disagree": 0}, "on_each_pair's_order": {"agree": 3, "disagree": 0, "too_close_to_tell": 3}}, "rev-vdW-DF2 against r²SCAN+rVV10": {"on_each_member's_sign": {"agree": 4, "disagree": 0}, "on_each_pair's_order": {"agree": 3, "disagree": 0, "too_close_to_tell": 3}, "mean_difference": 0.103, "mean_absolute_difference_as_percent_of_the_mean_size": 26.5, "mean_absolute_difference_in_changes_between_members_as_percent_of_their_mean_size": 50.9}, "RPBE-D3 against r²SCAN+rVV10": {"on_each_member's_sign": {"agree": 4, "disagree": 0}, "on_each_pair's_order": {"agree": 3, "disagree": 0, "too_close_to_tell": 3}, "mean_difference": 0.107, "mean_absolute_difference_as_percent_of_the_mean_size": 27.7, "mean_absolute_difference_in_changes_between_members_as_percent_of_their_mean_size": 50.9}, "HSE06-D3 against r²SCAN+rVV10": {"on_each_member's_sign": {"agree": 4, "disagree": 0}, "on_each_pair's_order": {"agree": 3, "disagree": 0, "too_close_to_tell": 3}, "mean_difference": -0.055, "mean_absolute_difference_as_percent_of_the_mean_size": 15.5, "mean_absolute_difference_in_changes_between_members_as_percent_of_their_mean_size": 86.8}, "ωB97M-V against r²SCAN+rVV10": {"on_each_member's_sign": {"agree": 3, "disagree": 0}, "on_each_pair's_order": {"agree": 1, "disagree": 0, "too_close_to_tell": 2}, "mean_difference": -0.0833, "mean_absolute_difference_as_percent_of_the_mean_size": 19.8, "mean_absolute_difference_in_changes_between_members_as_percent_of_their_mean_size": null}}}]}